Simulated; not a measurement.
{"material": "amorphous Al₅₉Si₃₄La₇ oxide", "family": "silicate, aluminate and oxynitride glasses", "design": {"Al": 59, "Mg": 0, "Sr": 0, "La": 7, "Y": 0, "Sc": 0, "Ta": 0, "Ti": 0, "nitrogen": 0}, "nominal_atomic_percent": {"Al": 22.1, "Si": 12.73, "La": 2.62, "O": 62.55}, "method": "One small cell of this glass, which a learned potential quenched from the melt. r²SCAN in the DFT code relaxed the atoms without spin, in a cell whose volume the potential had set, and HSE06 was run on the result. A gap lies between a cell's highest filled and lowest empty levels at Γ, so tail and defect states count. The formation energy is from the elements' crystals and O₂ and N₂ molecules, with no correction. The quench is many orders of magnitude faster than any real melt's, and the glass has no hydrogen or pores, so a deposited film may be denser or lighter. This composition may crystallise or unmix when it is really melted.", "check_against_measurements": "None of these values has been checked against measurements.", "atoms_in_the_cell": {"Al": 18, "La": 2, "O": 50, "Si": 10}, "shows_crystalline_order": false, "formation_energy_ev_per_atom": -3.083, "r2scan_gap_ev": 4.456, "hse06_gap_ev": 5.639, "relaxation": {"converged": true, "steps": 8, "energy_change_ev": -0.095, "largest_force_left_ev_per_angstrom": 0.047}, "structure_from_the_learned_potential": {"cubic_cell_side_angstrom": 10.139, "positions_angstrom": {"Al": [[0.743, 7.626, 3.553], [6.923, 0.641, 3.068], [5.032, 3.11, 8.325], [2.761, 8.5, 5.516], [6.287, 8.53, 1.626], [0.093, 9.411, 6.282], [6.356, 2.586, 5.825], [1.717, 3.897, 0.867], [8.325, 3.164, 8.45], [6.604, 6.078, 9.431], [1.692, 3.282, 8.299], [8.539, 6.688, 2.058], [4.201, 4.907, 2.248], [9.948, 4.427, 3.411], [5.817, 8.185, 4.716], [3.845, 5.472, 9.255], [8.914, 1.566, 4.518], [0.573, 2.676, 6.061]], "La": [[4.18, 8.834, 8.711], [0.434, 0.008, 1.576]], "O": [[3.627, 3.512, 3.07], [9.99, 3.032, 7.678], [2.081, 1.952, 6.972], [9.235, 9.807, 10.071], [8.72, 0.935, 2.905], [5.579, 4.588, 9.198], [0.728, 5.91, 4.149], [1.965, 2.413, 9.943], [4.545, 8.51, 1.566], [1.652, 4.121, 5.84], [6.859, 10.121, 1.06], [6.523, 3.989, 4.853], [1.232, 8.712, 7.475], [6.591, 9.034, 3.347], [3.241, 4.812, 0.725], [7.177, 7.11, 0.997], [9.616, 3.185, 4.663], [4.049, 8.527, 4.212], [6.334, 6.583, 4.414], [0.566, 6.231, 6.841], [8.334, 4.842, 9.254], [4.718, 2.153, 6.541], [8.329, 5.333, 3.297], [5.934, 4.907, 2.391], [6.009, 8.611, 6.411], [0.872, 4.519, 9.525], [3.098, 1.313, 1.801], [8.655, 8.862, 6.649], [3.58, 6.366, 2.882], [1.993, 8.348, 2.495], [4.97, 6.889, 9.496], [2.77, 6.741, 5.698], [2.599, 6.788, 8.647], [10.098, 0.947, 5.68], [4.505, 1.716, 9.421], [5.404, 1.485, 3.019], [6.823, 2.993, 7.484], [7.222, 1.331, 4.927], [3.424, 9.867, 6.467], [0.736, 3.572, 2.223], [9.46, 8.041, 2.675], [7.979, 1.884, 9.591], [2.621, 10.007, 9.905], [1.066, 8.716, 4.913], [7.298, 7.079, 8.166], [10.108, 6.993, 9.168], [3.136, 1.395, 4.5], [3.354, 4.018, 8.242], [9.705, 5.744, 1.211], [6.935, 9.655, 8.621]], "Si": [[9.741, 5.535, 9.768], [1.131, 7.188, 8.049], [7.312, 8.497, 7.436], [3.178, 1.327, 0.142], [3.57, 7.931, 2.697], [3.345, 1.333, 6.12], [1.537, 5.697, 5.643], [6.707, 5.16, 3.792], [3.888, 1.949, 3.125], [7.777, 0.314, 9.836]]}}, "structure_relaxed_by_dft": {"cubic_cell_side_angstrom": 10.139, "positions_angstrom": {"Al": [[0.737, 7.634, 3.559], [6.926, 0.668, 3.111], [5.009, 3.104, 8.32], [2.792, 8.5, 5.486], [6.287, 8.559, 1.62], [0.107, 9.402, 6.303], [6.363, 2.581, 5.826], [1.705, 3.909, 0.884], [8.328, 3.166, 8.45], [6.59, 6.079, 9.414], [1.676, 3.278, 8.321], [8.52, 6.684, 2.059], [4.21, 4.89, 2.267], [9.952, 4.439, 3.444], [5.834, 8.178, 4.683], [3.842, 5.458, 9.276], [8.931, 1.554, 4.516], [0.599, 2.687, 6.047]], "La": [[4.119, 8.819, 8.777], [0.402, 10.096, 1.493]], "O": [[3.641, 3.553, 3.183], [10.011, 3.046, 7.671], [2.09, 1.948, 6.977], [9.19, 9.718, 10.034], [8.723, 0.932, 2.898], [5.556, 4.589, 9.184], [0.745, 5.926, 4.165], [1.915, 2.408, 9.965], [4.537, 8.549, 1.532], [1.688, 4.111, 5.785], [6.833, 10.135, 1.012], [6.528, 3.978, 4.847], [1.241, 8.702, 7.497], [6.605, 9.055, 3.331], [3.256, 4.77, 0.746], [7.16, 7.118, 1.014], [9.615, 3.18, 4.674], [4.065, 8.543, 4.18], [6.324, 6.581, 4.337], [0.618, 6.188, 6.858], [8.342, 4.837, 9.248], [4.714, 2.153, 6.542], [8.333, 5.316, 3.288], [5.939, 4.855, 2.371], [6.022, 8.59, 6.37], [0.884, 4.546, 9.531], [3.125, 1.397, 1.813], [8.659, 8.855, 6.639], [3.607, 6.382, 2.849], [1.989, 8.345, 2.493], [4.956, 6.886, 9.527], [2.808, 6.747, 5.691], [2.6, 6.797, 8.67], [10.112, 0.947, 5.693], [4.45, 1.713, 9.412], [5.414, 1.517, 3.072], [6.825, 2.983, 7.491], [7.249, 1.322, 4.947], [3.423, 9.859, 6.47], [0.748, 3.61, 2.256], [9.444, 8.033, 2.695], [8.041, 1.856, 9.57], [2.566, 10.02, 9.992], [1.08, 8.713, 4.926], [7.277, 7.084, 8.16], [10.096, 6.993, 9.145], [3.127, 1.391, 4.506], [3.327, 4.023, 8.249], [9.699, 5.771, 1.201], [6.915, 9.665, 8.574]], "Si": [[9.738, 5.542, 9.763], [1.136, 7.179, 8.053], [7.297, 8.494, 7.41], [3.151, 1.347, 0.169], [3.569, 7.943, 2.67], [3.352, 1.326, 6.121], [1.582, 5.69, 5.642], [6.702, 5.131, 3.766], [3.896, 1.991, 3.157], [7.755, 0.291, 9.798]]}}, "run_times": ["a learned potential's quench at 7 K/ps in LAMMPS, 4 melts to a run, 4 runs (398 to 403 atoms): 3,246 to 4,123 s each on 4 vCPUs (AMD EPYC).", "a learned potential's quench of 6 small cells in LAMMPS (80 atoms): 194 s on 4 vCPUs (AMD EPYC).", "r²SCAN relaxation, 6 runs (80 to 83 atoms): 24 to 47 s each on 16 vCPUs (Intel Xeon).", "r²SCAN single point, 6 runs (80 to 83 atoms): 7 to 12 s each on 16 vCPUs (Intel Xeon).", "HSE06 single point, 6 runs (80 to 83 atoms): 16 to 21 s each on 16 vCPUs (Intel Xeon)."]}